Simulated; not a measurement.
{"reaction": "Ga(C2H5)3 + AlCl3 → Ga(C2H5)2Cl + Al(C2H5)Cl2", "what": "Exchange of ligands in the gas: C2H5 on Ga changes places with Cl on the Al of AlCl3.", "about": "One reaction of two uncharged molecules in the gas. The first is a precursor for atomic layer or chemical vapour deposition, a fragment of one or the product of its earlier exchanges, and the other a co-reactant, etchant, by-product or radical that it may meet. Such reactions run where doses overlap, and are only analogues of those on a surface. The reaction was listed by rule, so the same pair may react faster in another way, and its molecules may never have been made. Each is taken as a monomer, though some, such as BH3 and many of Al's, dimerise. Formulas show which atoms are joined, and no multiple bonds.", "method": {"program": "PySCF 2.15.1, in Gaussian basis sets with density fitting. Elements beyond Kr have scalar-relativistic core potentials, and lighter ones no relativity.", "search": "The learned potential OrbMol-v2 searched each molecule's shapes, conformers and spins. It sought the path from random guesses with the bonds half made, and by drawing the free molecules together, and followed each saddle down on both sides. Isomers of one complex are taken to interconvert freely.", "structures": "The lowest few forms of each molecule and the lowest path's saddles were relaxed in ωB97X-D3(BJ), in def2-TZVP with def2-SVP on C and H. So were that path's intermediates, and the reactants' complex and the deepest one where the potential binds them by over 34 kJ/mol, in one whole spin. That functional also gave the harmonic vibrations (by finite differences), the dipoles, the Mayer bond orders and the Hirshfeld charges, whose free atoms are spherical, spin-restricted Hartree–Fock ones.", "energies": "Single points on those structures in def2-TZVPD, with no counterpoise correction. ωB97M-V is the main method, and each molecule has the spin that is lowest in it. Open shells are unrestricted, and so is a singlet saddle, pair's complex or molecule with a partly filled d shell, where ωB97X-D3(BJ) finds that lower. Those states were tested for stability only in that functional, from which the others start. The d⁰ molecules of Cr, Ru and Os were tested too, unless a doubt says otherwise, but are taken as open shells only where all four functionals prefer that by 8 kJ/mol or more, since exact exchange favours it. Other singlet molecules are restricted and untested. r²SCAN has no exact exchange, and usually puts barriers too low. Spin–orbit coupling is left out, but for the levels of free O, OH and halogen atoms, which are from separate first-order PBE0 runs in our DFT code.", "CCSD(T)": "On restricted Hartree–Fock orbitals with a frozen core, in def2-TZVPP, plus MP2's change on going to def2-QZVPP. It isn't extrapolated to a complete basis. Transition metals' outer s and p shells, and the d shells of Ga to Br and In to I, are correlated in these valence bases with no counterpoise correction, which overbinds their saddles and complexes (by up to 26 kJ/mol, or 39%, in a few tests in MP2).", "thermal_terms": "Ideal gases at 1 bar, of rigid rotors with unscaled harmonic vibrations, each in one conformer. The entropy of modes under about 100 cm⁻¹ is damped by Grimme's formula. All the methods share these terms.", "rates": "Transition-state theory from the free reactants over each saddle, with Eckart's tunnelling. That is in series with their meeting, as hard spheres 5 Å across, and with the products' parting, by detailed balance with such a meeting (or for a single product, with its falling apart at kT/h). They're forward rates, in the limit of high pressure, with any complex in a steady state. An error of 10 kJ/mol changes one eightfold at 300 °C. The shared entropies' error can be tenfold too, and isn't in the spread."}, "known_errors": ["Against measurements on small molecules, ωB97M-V missed three of our five marks. Its reaction enthalpies are off by 7 kJ/mol on average (8%) in 27 cases with no transition metal, which passed, and by 20 (24%) in 14 with one, which missed. Its 16 rates of abstraction are off threefold on average, which passed. Its 12 other rates are off twentyfold, and their changes between like cases by 106%, which missed. The worst are its only two of transition metals: Ti(NMe2)4 with NH3 is ten million times too slow, for no known reason, and Fe(CO)4 with H2, which changes spin, 20,000 times too fast. Its 20 activation energies are off by 7 kJ/mol (42%), which missed. In that order CCSD(T), which lacks that Ti case, is off by 6%, 16%, elevenfold, eightfold and 21%. Four more cases have no calculated rate. Nearly all the rates are of silanes and germanes, and none is of Mo, W, Ru, Rh or Ir, nor of an exchange between centres, a silylation, an addition to an oxo or a transfer of O.", "In 47 random cases with a rate, most of them small, a separate search from other random starts gave one over ten times higher in 1 (2%), by 300,000 times, and over ten times lower in 2.", "DFT refines only the potential's lowest saddle for a stage, unless that fails. "], "molecules": {"Ga(C2H5)3": {"spin": "singlet", "reacting_bonds": ["Ga–C 1.98 Å, order 1.01"], "charges_e": ["Ga +0.50"], "dipole_D": 0.0, "symmetry_number": 3}, "AlCl3": {"spin": "singlet", "reacting_bonds": ["Al–Cl 2.07 Å, order 1.27"], "charges_e": ["Al +0.54"], "dipole_D": 0.0, "symmetry_number": 6}, "Ga(C2H5)2Cl": {"spin": "singlet", "reacting_bonds": ["Ga–Cl 2.17 Å, order 1.03"], "charges_e": ["Ga +0.51"], "dipole_D": 2.89, "symmetry_number": 2}, "Al(C2H5)Cl2": {"spin": "singlet", "reacting_bonds": ["Al–C 1.93 Å, order 1.09"], "charges_e": ["Al +0.55"], "dipole_D": 2.18, "symmetry_number": 1}}, "reaction_enthalpy_at_298_K_kJ_mol": {"ωB97M-V": -15.3, "PW6B95-D3(BJ)": -18.7, "PBE0-D3(BJ)": -17.7, "r²SCAN-D4": -14.8, "CCSD(T)": -6.3, "range": "12.4 kJ/mol, 85% of their mean size", "signs": "agree"}, "of_which_zero_point_kJ_mol": 1.9, "reaction_entropy_at_298_K_J_mol_K": 17.1, "ωB97M-V_reaction_free_energy_at_1_bar_kJ_mol": {"100 °C": -21.7, "200 °C": -23.5, "300 °C": -25.2, "400 °C": -27.0}, "paths": [{"whole_spin": "singlet", "tries": 100, "path": "The lowest found. A lower one may exist.", "stages": [{"no_barrier": "On the potential the free reactants can fall together into an intermediate with both the old and the new bonds with no barrier. ωB97X-D3(BJ) single points at 21 places on that approach, from +3 to -136 kJ/mol over those molecules in their lowest spins, show none over 4 kJ/mol, though one between two of them wouldn't show, and that functional and basis tend to bind more than ωB97M-V does."}, {"no_barrier": "On the potential the free products can fall together into an intermediate with both the old and the new bonds with no barrier. ωB97X-D3(BJ) single points at 22 places on that approach, from +4 to -120 kJ/mol over those molecules in their lowest spins, show none over 4 kJ/mol, though one between two of them wouldn't show, and that functional and basis tend to bind more than ωB97M-V does."}], "lowest_complexes_found": [{"what": "the products' complex", "enthalpy_over_the_free_reactants_at_298_K_kJ_mol": {"ωB97M-V": -147.6, "PW6B95-D3(BJ)": -152.6, "PBE0-D3(BJ)": -152.8, "r²SCAN-D4": -148.2, "range": "5.2 kJ/mol, 3% of their mean size", "signs": "agree"}, "entropy_at_298_K_J_mol_K": -169.1, "parting": ["Ga–C 4.75 Å, order 0.00", "Al–Cl 2.25 Å, order 0.73"], "forming": ["Ga–Cl 2.40 Å, order 0.46", "Al–C 1.93 Å, order 1.08"], "other_bonds_between_the_two": ["Ga–Cl 2.41 Å, order 0.45"], "charge_on_the_first_reactants_atoms_e": 0.04}, {"what": "an intermediate with both the old and the new bonds", "enthalpy_over_the_free_reactants_at_298_K_kJ_mol": {"ωB97M-V": -96.1, "PW6B95-D3(BJ)": -103.9, "PBE0-D3(BJ)": -102.5, "r²SCAN-D4": -99.6, "range": "7.8 kJ/mol, 8% of their mean size", "signs": "agree"}, "entropy_at_298_K_J_mol_K": -181.8, "parting": ["Ga–C 2.33 Å, order 0.39", "Al–Cl 2.24 Å, order 0.75"], "forming": ["Ga–Cl 2.39 Å, order 0.48", "Al–C 2.04 Å, order 0.76"], "other_bonds_between_the_two": ["Ga–Al 2.79 Å, order 0.14"], "charge_on_the_first_reactants_atoms_e": 0.19}, {"what": "the reactants' complex", "enthalpy_over_the_free_reactants_at_298_K_kJ_mol": {"ωB97M-V": -44.4, "PW6B95-D3(BJ)": -46.2, "PBE0-D3(BJ)": -46.2, "r²SCAN-D4": -44.4, "range": "1.8 kJ/mol, 4% of their mean size", "signs": "agree"}, "entropy_at_298_K_J_mol_K": -175.5, "parting": ["Ga–C 2.00 Å, order 0.91", "Al–Cl 2.13 Å, order 1.05"], "forming": ["Ga–Cl 2.69 Å, order 0.21", "Al–C 2.98 Å, order 0.05"], "other_bonds_between_the_two": ["C–Al 2.35 Å, order 0.31", "H–Al 2.00 Å, order 0.16"], "charge_on_the_first_reactants_atoms_e": 0.06}]}], "rates": {"no_saddle": "The methods enter only by the reaction's free energy, so their agreement says nothing of the rate's error.", "°C": [100, 200, 300, 400], "log10_rate_constant_cm3_per_molecule_and_s": {"hard spheres": [-9.6, -9.5, -9.5, -9.5]}, "ωB97M-V_log10_chance_per_collision": [0.0, 0.0, 0.0, 0.0], "ωB97M-V_limited_at_300_°C_by": "the reactants' meeting, so this is only a ceiling, and the need to line up can make the real rate far lower"}, "doubts": ["Some of these results are doubtful; see the notes after them."], "notes_on_the_results": {"doubts": ["At 100 °C and 1 bar a complex's free energy in ωB97M-V is 62 kJ/mol under both the free reactants' and the products'. So once collisions have cooled it the pair can be held there, and the products may come far more slowly than this rate, which counts only free reactants."]}, "run_times": ["search over shapes, conformers and spins, with the learned potential OrbMol-v2, 4 runs (4 to 22 atoms): 13 to 60 s each on 4 vCPUs (AMD EPYC, Intel Xeon).", "ωB97X-D3(BJ) relaxations and vibrations, and single points in four functionals, in PySCF, 3 runs (10 to 22 atoms): 275 to 920 s each on 8 vCPUs (AMD EPYC).", "ωB97X-D3(BJ) relaxations and vibrations, and single points in four functionals, in PySCF (4 atoms): 68 s on 4 vCPUs (AMD EPYC).", "search for a reaction's path, with the learned potential OrbMol-v2 (26 atoms): 1,528 s on 16 vCPUs (AMD EPYC).", "ωB97X-D3(BJ) single points along a path, in PySCF, 2 runs (26 atoms): 457 to 742 s each on 16 vCPUs (AMD EPYC).", "ωB97X-D3(BJ) relaxation of a complex, its vibrations, and single points in four functionals, in PySCF, 3 runs (26 atoms): 3,146 to 4,909 s each on 16 vCPUs (AMD EPYC).", "CCSD(T) in a triple-zeta basis, and MP2 in that and a quadruple-zeta one, in PySCF (22 atoms): 4,328 s on 32 vCPUs (AMD EPYC).", "CCSD(T) in a triple-zeta basis, and MP2 in that and a quadruple-zeta one, in PySCF (4 atoms): 81 s on 4 vCPUs (AMD EPYC).", "CCSD(T) in a triple-zeta basis, and MP2 in that and a quadruple-zeta one, in PySCF (16 atoms): 1,828 s on 16 vCPUs (AMD EPYC).", "CCSD(T) in a triple-zeta basis, and MP2 in that and a quadruple-zeta one, in PySCF (10 atoms): 237 s on 8 vCPUs (AMD EPYC)."]}